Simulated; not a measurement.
{"formula": "Fr2TlF4", "space_group": "I4/mmm", "property": "electric field gradients and quadrupole couplings", "method": {"name": "r²SCAN", "program": "dft", "known_error": "In our tests on 74 crystals, 83 quadrupole couplings of various elements lay typically 10% from the measured ones, and within 25% four times in five, though small ones can be far off."}, "notes": ["The gradients are for atoms at rest. Vzz is the tensor's principal value of largest size. A site's number counts its element's sites in the structure's order.", "Spin–orbit coupling is left out, which can move the gradients at and beside Tl. In our tests it moved some heavy elements' by next to nothing, and Bi's in Bi₂Se₃ by over half.", "We haven't compared a gradient at Fr and Tl with measurement, so the known error doesn't cover it.", "The remaining notes are on the crystal's structure and ground state.", "Nearly all the compounds of Fr from which the hull is built are copies of like elements' compounds, so a missing competing phase is likelier than usual."], "caution": "Some of these results are doubtful; see the notes after them.", "values": {"sites": {"Fr": {"Vzz_1e21_V_per_m2": -6.73, "asymmetry": 0.0}, "Tl": {"Vzz_1e21_V_per_m2": -3.32, "asymmetry": 0.0}, "F1": {"Vzz_1e21_V_per_m2": 11.1, "asymmetry": 0.02, "Vzz_axis": "at right angles to c (towards a neighbouring Tl)"}, "F2": {"Vzz_1e21_V_per_m2": 4.93, "asymmetry": 0.0, "Vzz_axis": "along c (towards a neighbouring Tl)"}}}, "structure": {"cell": {"a": 4.701, "c": 15.354}, "sites": [["Fr", "4e", 0, 0, 0.3521], ["Tl", "2a", 0, 0, 0], ["F", "4c", 0, 0.5, 0], ["F", "4e", 0, 0, 0.156]], "relaxed_in": "r²SCAN", "starting_structure": "a guess, made by putting other elements into another crystal's structure, with its cell estimated from like compounds, by learned potentials and a fit to DFT's volumes"}, "ground_state": {"method": "r²SCAN", "program": "dft", "energy_above_hull_meV_per_atom": 64, "magnetic_order": "none"}, "notes_on_the_results": {"notes": ["By Löwdin's projections, F1's p orbital along the axis of Vzz holds 1.74 electrons, and the two across it 1.95 each on average; F2's p orbital along the axis of Vzz holds 1.84 electrons, and the two across it 1.95 each on average. These counts move charge from anions to cations, so they compare only between sites with like neighbours, and to about 0.03 electron. In our tests such counts followed large changes of a gradient, but not always those of about 10%.", "At Fr and Tl, a coarser mesh of k-points may change the gradient by up to a quarter, or by 0.04 × 10²¹ V/m² where it is small."]}, "run_times": {"this_property": ["r²SCAN single point with electric field gradients (7 atoms, 2,352 k-points): 19 s on 16 vCPUs (Intel Xeon).", "r²SCAN single point with electric field gradients (7 atoms, 1,125 k-points): 30 s on 4 vCPUs (Intel Xeon).", "r²SCAN single point (7 atoms, 512 k-points): 20 s on 4 vCPUs (Intel Xeon).", "Together these used 8.4 vCPU-minutes."]}}